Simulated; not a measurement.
{"material": "One layer of HfS₂ on one polar layer of CuInP₂S₆, in both of its polarities", "series": ["One layer of a semiconductor on one of CuInP₂S₆: the semiconductor, and with it the polar layer's strain changes", "One layer of HfS₂ on one polar layer: the polar layer, and with it that layer's strain changes"], "method": "Plane-wave PAW DFT in VASP, with static nuclei and a dipole correction, for a free-standing stack. It's relaxed in r²SCAN+rVV10 at 600 eV and 6×6 k-points, and again in each of rev-vdW-DF2 and optB86b-vdW, on that method's own lattice. The cell has √3×√3 of the semiconductor, on its own lattice, over 1×1 of the polar layer, which is strained to fit it. Their lattices are 30° apart. HSE06-D3(BJ) gives single points on the r²SCAN+rVV10 structures, at 450 eV and 3×3 k-points. Levels are generalised Kohn–Sham ones, on the mesh and the lines of symmetry, or for HSE06 on its mesh and at the main method's edges and valleys. Spin–orbit coupling is left out unless it's named, and starts with spin were tried in r²SCAN+rVV10. Each layer's type of structure is assumed, and it may never have been made in that form. In each polarity, every registry in which the layers share a threefold axis was roughly relaxed in rev-vdW-DF2, with the semiconductor as it is and turned by 60°, and all methods take the lowest. No lower symmetry was tried. The FFT grids are set by hand, so that compared runs share them, and VASP warns wherever one is under its accurate size.", "definitions": "The binding energy is against the layers alone on the same lattice, per area of one interface, and a spacing is between the facing planes of atoms. The potential's step is the electrostatic potential in the vacuum above less that below, and so is positive where the dipole points up. An electron's vacuum level is that much higher below than above. The polarisation is the dipole per area, which is ε₀ times the step. The moved electrons are those that cross the middle of a gap as the layers are put together. A layer's edge is its highest filled or lowest empty state that lies mostly on its atoms, and is null if under 70% of that state does, if it may be a nearly free state, if the filled and empty bands cross, or if none was among the calculated bands.", "known_errors": ["These junctions weren't checked against measurements. The polar layer's strain moves its band edges, and a real junction would have a moiré in its place.", "These methods' gaps, HSE06's included, are usually under a free layer's quasiparticle gap, so they can close the gap, and move charge across it, where a real junction wouldn't."], "doubts": ["HSE06-D3(BJ)'s energy between the polarities is probably too large. In the first four junctions with Cu it was about twice r²SCAN+rVV10's, and nearly all from D3's pairwise term."], "layers_from_the_bottom": [{"layer": "CuInP₂S₆", "structure": "of CuInP₂S₆'s type", "r²SCAN+rVV10": {"own_lattice_constant_A": 6.087, "strain_percent": 3.21, "size_of_its_own_step_V": 0.502}}, {"layer": "HfS₂", "structure": "octahedral (T)", "r²SCAN+rVV10": {"own_lattice_constant_A": 3.627, "strain_percent": 0.0, "size_of_its_own_step_V": 0.0}}], "polarities": {"its dipole towards the semiconductor, which lies on its side with the Cu": {"binding_energy_meV_per_A2": {"r²SCAN+rVV10": 17.65}, "spacing_A": {"r²SCAN+rVV10": 3.07, "rev-vdW-DF2": 3.02, "optB86b-vdW": 3.02}, "potential's_step_V": {"r²SCAN+rVV10": 0.559, "rev-vdW-DF2": 0.448, "optB86b-vdW": 0.444, "HSE06-D3(BJ)": 0.617}, "electrons_moved_up_to_the_semiconductor_1e12_per_cm2": {"r²SCAN+rVV10": [0.39]}, "gap_eV": {"r²SCAN+rVV10": 1.026, "rev-vdW-DF2": 0.802, "rev-vdW-DF2 with spin–orbit coupling": 0.787, "optB86b-vdW": 0.805, "HSE06": 1.629}, "valence_and_conduction_edges_against_the_vacuum_above_eV": {"r²SCAN+rVV10": [-6.149, -5.122], "rev-vdW-DF2": [-6.152, -5.35], "rev-vdW-DF2 with spin–orbit coupling": [-6.142, -5.355], "optB86b-vdW": [-6.117, -5.312], "HSE06": [-6.568, -4.939]}, "their_places_in_the_common_cell's_folded_zone": {"r²SCAN+rVV10": ["K, with 100% and 0% on the layers from the bottom", "M, with 2% and 98% on the layers from the bottom"], "rev-vdW-DF2 with spin–orbit coupling": ["K, with 100% and 0% on the layers from the bottom", "M, with 2% and 98% on the layers from the bottom"], "HSE06": ["K, with 100% and 0% on the layers from the bottom", "M, with 1% and 99% on the layers from the bottom"]}, "alignment": {"r²SCAN+rVV10": "staggered, with the valence edge on the polar layer and the conduction edge on the semiconductor", "rev-vdW-DF2": "staggered, with the valence edge on the polar layer and the conduction edge on the semiconductor", "rev-vdW-DF2 with spin–orbit coupling": "staggered, with the valence edge on the polar layer and the conduction edge on the semiconductor", "optB86b-vdW": "staggered, with the valence edge on the polar layer and the conduction edge on the semiconductor", "HSE06": "staggered, with the valence edge on the polar layer and the conduction edge on the semiconductor"}, "semiconductor's_valence_and_conduction_edges_over_the_polar_layer's_eV": {"r²SCAN+rVV10": [null, -0.784], "rev-vdW-DF2": [-0.382, -0.652], "rev-vdW-DF2 with spin–orbit coupling": [-0.322, -0.647], "optB86b-vdW": [-0.379, -0.679], "HSE06": [-0.464, -0.88]}, "semiconductor's_edges_against_the_vacuum_below_the_polar_layer_eV": {"r²SCAN+rVV10": [null, -5.681], "rev-vdW-DF2": [-6.982, -5.798], "rev-vdW-DF2 with spin–orbit coupling": [-6.91, -5.801], "optB86b-vdW": [-6.94, -5.756], "HSE06": [-7.648, -5.556]}}, "its dipole away from the semiconductor, which lies on its side without the Cu": {"binding_energy_meV_per_A2": {"r²SCAN+rVV10": 15.53}, "spacing_A": {"r²SCAN+rVV10": 3.11, "rev-vdW-DF2": 3.03, "optB86b-vdW": 3.04}, "potential's_step_V": {"r²SCAN+rVV10": -0.526, "rev-vdW-DF2": -0.459, "optB86b-vdW": -0.461, "HSE06-D3(BJ)": -0.514}, "electrons_moved_up_to_the_semiconductor_1e12_per_cm2": {"r²SCAN+rVV10": [1.03]}, "gap_eV": {"r²SCAN+rVV10": 1.552, "rev-vdW-DF2": 1.174, "rev-vdW-DF2 with spin–orbit coupling": 1.097, "optB86b-vdW": 1.173, "HSE06": 2.089}, "valence_and_conduction_edges_against_the_vacuum_above_eV": {"r²SCAN+rVV10": [-6.672, -5.12], "rev-vdW-DF2": [-6.526, -5.353], "rev-vdW-DF2 with spin–orbit coupling": [-6.455, -5.357], "optB86b-vdW": [-6.488, -5.315], "HSE06": [-7.027, -4.938]}, "their_places_in_the_common_cell's_folded_zone": {"r²SCAN+rVV10": ["K, with 99% and 1% on the layers from the bottom", "M, with 1% and 99% on the layers from the bottom"], "rev-vdW-DF2 with spin–orbit coupling": ["Γ, with 1% and 99% on the layers from the bottom", "M, with 2% and 98% on the layers from the bottom"], "HSE06": ["Γ, with 0% and 100% on the layers from the bottom", "M, with 1% and 99% on the layers from the bottom"]}, "alignment": {"r²SCAN+rVV10": "staggered, with the valence edge on the polar layer and the conduction edge on the semiconductor", "rev-vdW-DF2": "straddling, with the valence edge on the semiconductor and the conduction edge on the semiconductor", "rev-vdW-DF2 with spin–orbit coupling": "straddling, with the valence edge on the semiconductor and the conduction edge on the semiconductor", "optB86b-vdW": "straddling, with the valence edge on the semiconductor and the conduction edge on the semiconductor", "HSE06": "straddling, with the valence edge on the semiconductor and the conduction edge on the semiconductor"}, "semiconductor's_valence_and_conduction_edges_over_the_polar_layer's_eV": {"r²SCAN+rVV10": [-0.063, -0.182], "rev-vdW-DF2": [0.062, -0.141], "rev-vdW-DF2 with spin–orbit coupling": [0.119, -0.146], "optB86b-vdW": [0.059, -0.174], "HSE06": [0.137, -0.24]}, "semiconductor's_edges_against_the_vacuum_below_the_polar_layer_eV": {"r²SCAN+rVV10": [-6.21, -4.595], "rev-vdW-DF2": [-6.068, -4.894], "rev-vdW-DF2 with spin–orbit coupling": [-5.995, -4.898], "optB86b-vdW": [-6.026, -4.853], "HSE06": [-6.513, -4.424]}}}, "changes_as_the_dipole_turns_towards_the_semiconductor": {"energy_meV_per_A2": {"r²SCAN+rVV10": -2.12, "rev-vdW-DF2": -1.62, "optB86b-vdW": -1.6, "HSE06-D3(BJ)": -4.0}, "methods_agree_on_the_lower_polarity": "yes", "potential's_step_V": {"r²SCAN+rVV10": 1.085, "rev-vdW-DF2": 0.906, "optB86b-vdW": 0.905, "HSE06-D3(BJ)": 1.131}, "mean_electrostatic_potential_at_the_semiconductor's_atoms_over_the_polar_layer's_V": {"r²SCAN+rVV10": 0.593, "rev-vdW-DF2": 0.491, "rev-vdW-DF2 with spin–orbit coupling": 0.49, "optB86b-vdW": 0.488, "HSE06": 0.628}, "semiconductor's_valence_edge_over_the_polar_layer's_eV": {"rev-vdW-DF2": -0.444, "rev-vdW-DF2 with spin–orbit coupling": -0.441, "optB86b-vdW": -0.438, "HSE06": -0.601, "methods_agree_on_the_sign": "yes"}, "semiconductor's_conduction_edge_over_the_polar_layer's_eV": {"r²SCAN+rVV10": -0.603, "rev-vdW-DF2": -0.511, "rev-vdW-DF2 with spin–orbit coupling": -0.501, "optB86b-vdW": -0.505, "HSE06": -0.639, "methods_agree_on_the_sign": "yes"}}, "r²SCAN+rVV10_structure_with_the_dipole_towards_the_semiconductor": {"cell_A": [[5.4406, -3.1411, 0.0], [5.4406, 3.1411, 0.0], [0.0, 0.0, 24.0]], "fractional_positions": {"Cu": "0.0000 0.0000 0.4385", "In": "0.3333 0.3333 0.3657", "P": "0.6667 0.6667 0.4205; 0.6667 0.6667 0.3280", "S": "0.6457 0.9934 0.4447; 0.3539 0.9768 0.3063; 0.3609 0.6457 0.4447; 0.6693 0.3539 0.3063; 0.9934 0.3609 0.4447; 0.9768 0.6693 0.3063; 0.0000 0.0000 0.5727; 0.6671 0.9999 0.6931; 0.3333 0.3333 0.5733; 0.9999 0.3330 0.6931; 0.6667 0.6667 0.5735; 0.3330 0.6671 0.6931", "Hf": "0.3335 0.0004 0.6331; 0.6661 0.3335 0.6331; 0.0004 0.6661 0.6331"}}, "run_times": ["r²SCAN+rVV10 relaxation in VASP, 2 runs (3 atoms): 53 to 110 s each on 8 vCPUs (AMD EPYC).", "r²SCAN+rVV10 relaxation in VASP, 3 runs (10 atoms): 781 to 1,416 s each on 16 vCPUs (AMD EPYC).", "rev-vdW-DF2 relaxation in VASP, 2 runs (3 to 10 atoms): 84 to 814 s each on 8 vCPUs (AMD EPYC).", "rev-vdW-DF2 relaxation in VASP, 15 runs (10 to 19 atoms): 880 to 3,353 s each on 16 vCPUs (AMD EPYC, Intel Xeon).", "r²SCAN+rVV10 relaxation in VASP, 3 runs (19 atoms): 1,231 to 4,032 s each on 32 vCPUs (AMD EPYC).", "r²SCAN+rVV10 single point and bands in VASP, 2 runs (19 atoms): 3,187 to 4,776 s each on 32 vCPUs (AMD EPYC, Intel Xeon).", "r²SCAN+rVV10 single points in VASP (9 atoms): 385 s on 16 vCPUs (AMD EPYC).", "rev-vdW-DF2 single point and bands in VASP, 2 runs (19 atoms): 2,083 to 2,309 s each on 32 vCPUs (AMD EPYC, Intel Xeon).", "rev-vdW-DF2 single point and bands with spin–orbit coupling in VASP, 2 runs (19 atoms): 8,446 to 9,916 s each on 32 vCPUs (AMD EPYC, Intel Xeon).", "rev-vdW-DF2 single points in VASP (9 atoms): 470 s on 8 vCPUs (AMD EPYC).", "optB86b-vdW relaxation in VASP, 2 runs (3 to 10 atoms): 125 to 834 s each on 8 vCPUs (AMD EPYC).", "optB86b-vdW relaxation in VASP, 4 runs (10 to 19 atoms): 746 to 1,836 s each on 16 vCPUs (AMD EPYC).", "optB86b-vdW single point and bands in VASP, 2 runs (19 atoms): 2,652 to 3,328 s each on 32 vCPUs (AMD EPYC).", "optB86b-vdW single points in VASP (9 atoms): 450 s on 8 vCPUs (AMD EPYC).", "r²SCAN+rVV10 single points with spin in VASP, 2 runs (19 atoms): 3,540 to 3,930 s each on 32 vCPUs (AMD EPYC).", "r²SCAN+rVV10 single points of the layers, together and alone, in VASP, 2 runs (19 atoms): 1,860 to 2,102 s each on 32 vCPUs (AMD EPYC, Intel Xeon).", "HSE06-D3(BJ) single point in VASP, 2 runs (19 atoms): 901 to 2,144 s each on 32 vCPUs (Intel Xeon)."]}